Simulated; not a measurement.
{"material": "P2/c ScNbO₄(110) on Fm-3m ZrO₂(110)", "family": "junctions of semiconductors and insulators", "design": {"substrate": "ZrO2 Fm-3m", "film": "ScNbO4", "fit": 1}, "method": "One abrupt interface between two stoichiometric slabs in vacuum, at 0 K, with the film strained to the substrate. Indices are on the axes of each space group's standard setting. Each crystal was relaxed beforehand in r²SCAN+rVV10 in VASP. The learned potential PET-MAD ranked its faces and endings, and with D3 chose the arrangement, and but for magnetic metals and some other magnets set the film's thinning and inner displacements and each slab's far face, which DFT holds as they are. r²SCAN+rVV10 in our DFT code (PAW, 480 eV, dipole correction) relaxed up to 6 Å on each side of the interface, and the same atoms of each slab alone, for up to three pairs of endings. The values are those of the pair with the highest work of separation less the cost of its two cuts, which is the potential's less what the bare slabs gain in DFT. Band edges are those of the unstrained bulk crystals in HSE06, plus any spin–orbit shift from r²SCAN in VASP, lined up by the atoms' potentials in each slab's middle, and followed to the interface along any field there.", "check_against_measurements": {"summary": "The valence offsets were compared with published measurements on 103 pairs, whatever face was measured, and the conduction offsets on 40, many of them derived from measured gaps. They were 0.91 and 0.93 eV off (root mean square). Half of the valence offsets were within 0.38 eV, but 19 missed by over 1 eV, and the worst by 3.9 eV. Sorted afterwards, those with a face that is said to be made neutral by a partly filled plane, or with a warning of a field, did no better than predicting no change, and those with a gap of over 6 eV were about 1.2 eV off. The work and the dipole are unchecked. About a fifth of the library was added after this comparison: most of its magnets, ordered alloys and semimetals, every crystal of over 24 atoms, and those with Pr, Nd or a noble gas.", "properties": {"valence offset": {"bar": "missed, with a mean error in a change of 0.92 eV, against a bar of 0.35 and 1.76 for predicting no change", "least_change_taken_as_resolved": "0.95 eV"}, "conduction offset": {"bar": "missed, with a mean error in a change of 0.70 eV, against a bar of 0.35 and 1.42 for predicting no change", "least_change_taken_as_resolved": "0.95 eV"}}}, "known_limit": "Our DFT code often warns that a k-mesh, which is shifted off Γ, lacks the crystal's symmetry. For 107 bulk crystals with that warning, the HSE06 gaps were within 0.1 eV of VASP's. Its effect on the slabs is untested.", "warnings": ["Nothing tests how far the two crystals would react in time, or whether this interface could be grown. Other faces, endings or oxygen contents can give very different values."], "substrate": {"formula": "ZrO2", "space_group": "Fm-3m", "lattice_lengths_A": [5.081, 5.081, 5.081], "face": "(110)", "cells_in_the_ending": 1, "outer_planes_before_relaxing": "ZrO₂, ZrO₂ at 1.8 Å", "on_the_relaxed_bare_face": "each element's outermost atom lies at a depth of 0.0 Å for O and 0.3 Å for Zr", "hse06_gap_eV": 5.0, "r2scan_rvv10_gap_without_spin_orbit_coupling_eV": 3.89, "spin_orbit_coupling_included": true, "bare_ionisation_energy_eV": 6.54, "bare_electron_affinity_eV": 1.55}, "film": {"formula": "ScNbO4", "space_group": "P2/c", "lattice_lengths_A": [4.818, 5.673, 5.089], "face": "(110)", "cells_in_the_ending": 1, "outer_planes_before_relaxing": "ScNbO₂, O₂ at 0.8 Å, O₂ at 2.0 Å, ScNbO₂ at 2.7 Å", "on_the_relaxed_bare_face": "each element's outermost atom lies at a depth of 0.0 Å for O, 0.7 Å for Sc and 0.8 Å for Nb", "note": "The lattice lengths are the unstrained crystal's, and the bare levels the strained film's.", "hse06_gap_eV": 5.14, "r2scan_rvv10_gap_without_spin_orbit_coupling_eV": 4.0, "spin_orbit_coupling_included": true, "bare_ionisation_energy_eV": 8.11, "bare_electron_affinity_eV": 2.98}, "fit": "1 cell of ScNbO₄(110) on 2 of ZrO₂(110), with [001] along [001], in 36.5 Å² and 126 atoms; the film is strained by +0.0% and −3.6% in the plane and +2.2% along its normal", "values": {"valence_offset_eV": -0.51, "conduction_offset_eV": -0.37, "work_of_separation_J_per_m2": 2.97, "shortest_distance_across_A": 2.01, "interface_dipole_eV": 1.06, "alignment": "staggered (type II), with the lower conduction edge in ScNbO₄ and the higher valence edge in ZrO₂"}, "standard_errors": {}, "definitions": {"valence_offset_eV": "The film's valence edge less the substrate's.", "conduction_offset_eV": "The film's conduction edge less the substrate's.", "work_of_separation_J_per_m2": "The energy to part the interface into two relaxed slabs, with the film still strained.", "shortest_distance_across_A": "The shortest distance between an atom of the substrate and one of the film.", "interface_dipole_eV": "How far joining raises the film's levels against the substrate's, from where a common vacuum level puts them."}, "search": ["the learned potential PET-MAD, with D3's dispersion, relaxed 32 placings, and has a work of separation of 2.98 J/m² for this one", "ZrO₂ ends, before relaxing and in one cell of its face, in ZrO₂, ZrO₂ at 1.8 Å", "ScNbO₄ ends, before relaxing and in one cell of its face, in ScNbO₂, O₂ at 0.8 Å, O₂ at 2.0 Å, ScNbO₂ at 2.7 Å"], "other_endings": [], "bonding": "shortest distance across 2.01 Å (Nb–O, the film's atom first); contacts within 1.17 times their covalent radii and 0.7 Å of both atoms' shortest: Nb–O 5.5 per nm² at 2.01–2.28 Å, O–Zr 11.0 per nm² at 2.05–2.40 Å, Sc–O 5.5 per nm² at 2.06–2.19 Å", "structure": {"cell_A": [[0.0, 5.081, 0.0], [-7.185, 0.0, 0.0], [0.0, 0.0, 51.2]], "symbols": "Zr O O Zr O O Zr O O Zr O O Zr O O Zr O O Zr O O Zr O O Zr O O Zr O O Zr O O Zr O O Zr O O Zr O O Zr O O Zr O O Zr O O Zr O O Zr O O Zr O O Zr O O Zr O O O O Sc Nb O O O O Nb Sc O O O O Sc Nb O O O O Nb Sc O O O O Sc Nb O O O O Nb Sc O O O O Sc Nb O O O O Nb Sc O O O O Sc Nb O O O O Nb Sc O O", "substrate_atoms": 66, "positions_from_the_learned_potential_A": [[-3.59, 5.08, 7.06], [-1.8, 1.23, 6.79], [-1.8, 3.86, 6.79], [-1.79, 2.54, 8.45], [-3.59, 3.8, 8.63], [-3.59, 1.27, 8.63], [-3.59, 0.0, 10.5], [-1.8, 1.27, 10.42], [-1.8, 3.82, 10.42], [-1.8, 2.54, 12.21], [-3.59, 3.81, 12.21], [-3.59, 1.27, 12.21], [-3.59, 0.0, 14.01], [-1.8, 1.27, 14.01], [-1.8, 3.81, 14.01], [-1.8, 2.54, 15.8], [-3.59, 3.81, 15.8], [-3.59, 1.27, 15.8], [-3.59, 0.0, 17.6], [-1.8, 1.27, 17.6], [-1.8, 3.81, 17.6], [-1.8, 2.54, 19.4], [-3.59, 3.81, 19.4], [-3.59, 1.27, 19.4], [-3.56, 5.08, 21.21], [-1.88, 1.37, 21.13], [-1.69, 3.9, 21.28], [-1.75, 2.55, 23.0], [-3.65, 3.68, 22.8], [-3.4, 1.18, 23.15], [-3.54, 0.16, 24.94], [-1.48, 1.4, 25.08], [-1.94, 3.95, 24.6], [-7.18, 5.08, 7.06], [-5.39, 1.23, 6.79], [-5.39, 3.86, 6.79], [-5.39, 2.54, 8.45], [-7.18, 3.8, 8.63], [-7.18, 1.27, 8.63], [-0.0, 0.0, 10.5], [-5.39, 1.27, 10.42], [-5.39, 3.82, 10.42], [-5.39, 2.54, 12.21], [0.0, 3.81, 12.21], [0.0, 1.27, 12.21], [0.0, 0.0, 14.01], [-5.39, 1.27, 14.01], [-5.39, 3.81, 14.01], [-5.39, 2.54, 15.8], [0.0, 3.81, 15.8], [0.0, 1.27, 15.8], [0.0, 0.0, 17.6], [-5.39, 1.27, 17.6], [-5.39, 3.81, 17.6], [-5.39, 2.54, 19.4], [0.0, 3.81, 19.4], [0.0, 1.27, 19.4], [-7.16, 0.03, 21.16], [-5.31, 1.36, 21.28], [-5.46, 3.92, 21.12], [-5.31, 2.55, 22.99], [-7.03, 3.67, 23.18], [-0.18, 1.09, 22.93], [-7.1, 5.03, 24.8], [-5.55, 1.37, 24.66], [-5.14, 3.97, 25.01], [-2.18, 0.64, 44.37], [-5.53, 0.06, 44.41], [-0.26, 0.41, 43.72], [-3.83, 0.1, 43.62], [-3.38, 3.46, 43.25], [-6.83, 2.19, 43.15], [-4.11, 0.99, 41.98], [-0.58, 4.52, 41.98], [-6.88, 2.86, 41.45], [-3.29, 2.79, 41.36], [-5.19, 3.63, 41.14], [-1.5, 1.91, 41.1], [-6.46, 1.25, 40.3], [-2.76, 4.52, 40.23], [-4.74, 0.23, 40.0], [-1.13, 0.32, 39.94], [-0.15, 3.81, 39.5], [-3.74, 1.98, 39.38], [-1.21, 1.08, 38.25], [-4.79, 4.39, 38.16], [-3.82, 2.79, 37.7], [-0.21, 2.84, 37.66], [-2.15, 3.61, 37.41], [-5.66, 1.85, 37.37], [-3.45, 1.21, 36.52], [-6.96, 4.52, 36.48], [-1.71, 0.21, 36.23], [-5.29, 0.27, 36.19], [-4.31, 3.75, 35.74], [-0.71, 1.97, 35.65], [-5.39, 1.03, 34.5], [-1.78, 4.33, 34.4], [-0.8, 2.73, 33.95], [-4.38, 2.79, 33.91], [-6.32, 3.56, 33.65], [-2.65, 1.79, 33.62], [-0.44, 1.16, 32.76], [-3.95, 4.47, 32.73], [-5.89, 0.16, 32.48], [-2.28, 0.21, 32.44], [-1.3, 3.69, 31.98], [-4.88, 1.92, 31.89], [-2.39, 0.99, 30.75], [-5.97, 4.27, 30.67], [-4.95, 2.7, 30.2], [-1.34, 2.73, 30.17], [-3.28, 3.53, 29.92], [-6.79, 1.71, 29.88], [-4.61, 1.15, 28.96], [-0.94, 4.4, 28.98], [-2.87, 0.15, 28.74], [-6.45, 0.14, 28.68], [-5.41, 3.67, 28.27], [-1.77, 1.88, 28.21], [-6.58, 0.84, 26.96], [-2.94, 4.27, 26.91], [-1.87, 2.72, 26.54], [-5.45, 2.56, 26.49], [-0.14, 3.46, 26.29], [-3.62, 1.72, 26.28]], "relaxed_positions_A": [[-3.59, 5.08, 7.06], [-1.8, 1.23, 6.79], [-1.8, 3.86, 6.79], [-1.79, 2.54, 8.45], [-3.59, 3.8, 8.63], [-3.59, 1.27, 8.63], [-3.59, 0.0, 10.5], [-1.8, 1.27, 10.42], [-1.8, 3.82, 10.42], [-1.8, 2.54, 12.21], [-3.59, 3.81, 12.21], [-3.59, 1.27, 12.21], [-3.59, 0.0, 14.01], [-1.8, 1.27, 14.01], [-1.8, 3.81, 14.01], [-1.8, 2.54, 15.8], [-3.59, 3.81, 15.8], [-3.59, 1.27, 15.8], [-3.59, 0.0, 17.6], [-1.8, 1.27, 17.6], [-1.8, 3.81, 17.6], [-1.8, 2.54, 19.4], [-3.59, 3.81, 19.4], [-3.59, 1.27, 19.4], [-3.56, 5.07, 21.21], [-1.87, 1.36, 21.14], [-1.69, 3.88, 21.28], [-1.75, 2.55, 23.0], [-3.65, 3.66, 22.79], [-3.4, 1.16, 23.16], [-3.55, 0.17, 24.96], [-1.49, 1.38, 25.09], [-1.96, 3.93, 24.61], [-7.18, 5.08, 7.06], [-5.39, 1.23, 6.79], [-5.39, 3.86, 6.79], [-5.39, 2.54, 8.45], [-7.18, 3.8, 8.63], [-7.18, 1.27, 8.63], [-0.0, 0.0, 10.5], [-5.39, 1.27, 10.42], [-5.39, 3.82, 10.42], [-5.39, 2.54, 12.21], [0.0, 3.81, 12.21], [0.0, 1.27, 12.21], [0.0, 0.0, 14.01], [-5.39, 1.27, 14.01], [-5.39, 3.81, 14.01], [-5.39, 2.54, 15.8], [0.0, 3.81, 15.8], [0.0, 1.27, 15.8], [0.0, 0.0, 17.6], [-5.39, 1.27, 17.6], [-5.39, 3.81, 17.6], [-5.39, 2.54, 19.4], [0.0, 3.81, 19.4], [0.0, 1.27, 19.4], [-7.17, 0.03, 21.17], [-5.3, 1.35, 21.28], [-5.46, 3.91, 21.13], [-5.32, 2.55, 23.0], [-7.04, 3.68, 23.18], [-0.16, 1.11, 22.94], [-7.1, 5.03, 24.82], [-5.55, 1.35, 24.68], [-5.14, 3.94, 25.01], [-2.19, 0.65, 44.39], [-5.54, 0.07, 44.42], [-0.26, 0.42, 43.73], [-3.84, 0.11, 43.64], [-3.39, 3.47, 43.26], [-6.84, 2.2, 43.16], [-4.12, 1.0, 42.0], [-0.59, 4.53, 41.99], [-6.89, 2.87, 41.46], [-3.3, 2.8, 41.37], [-5.19, 3.64, 41.15], [-1.51, 1.92, 41.11], [-6.47, 1.26, 40.31], [-2.77, 4.53, 40.25], [-4.75, 0.24, 40.01], [-1.14, 0.33, 39.95], [-0.16, 3.82, 39.51], [-3.75, 1.99, 39.39], [-1.22, 1.09, 38.26], [-4.8, 4.4, 38.17], [-3.82, 2.79, 37.72], [-0.22, 2.85, 37.68], [-2.15, 3.62, 37.42], [-5.66, 1.86, 37.39], [-3.46, 1.22, 36.53], [-6.97, 4.53, 36.5], [-1.72, 0.22, 36.24], [-5.3, 0.28, 36.21], [-4.32, 3.76, 35.75], [-0.72, 1.98, 35.66], [-5.4, 1.04, 34.51], [-1.79, 4.34, 34.41], [-0.81, 2.74, 33.96], [-4.39, 2.79, 33.92], [-6.33, 3.57, 33.67], [-2.65, 1.8, 33.63], [-0.45, 1.17, 32.78], [-3.96, 4.48, 32.74], [-5.9, 0.17, 32.49], [-2.29, 0.22, 32.45], [-1.31, 3.7, 32.0], [-4.89, 1.93, 31.91], [-2.39, 1.0, 30.76], [-5.97, 4.28, 30.67], [-4.95, 2.7, 30.21], [-1.34, 2.73, 30.18], [-3.29, 3.54, 29.94], [-6.8, 1.71, 29.9], [-4.61, 1.15, 28.98], [-0.94, 4.4, 28.98], [-2.87, 0.15, 28.75], [-6.46, 0.15, 28.71], [-5.42, 3.66, 28.29], [-1.77, 1.87, 28.21], [-6.58, 0.84, 26.98], [-2.95, 4.27, 26.92], [-1.88, 2.72, 26.54], [-5.45, 2.56, 26.5], [-0.14, 3.46, 26.3], [-3.62, 1.72, 26.3]], "largest_force_eV_per_A": 0.014}, "run_times": ["structure search with the learned potential PET-MAD and D3 (126 atoms): 425 s on 16 vCPUs (AMD EPYC).", "r²SCAN+rVV10 potentials and edges of a bulk crystal in our DFT code, 2 runs (3 to 12 atoms): 3 to 5 s each on 16 vCPUs (AMD EPYC).", "HSE06 band edges of a bulk crystal in our DFT code, 2 runs (3 to 12 atoms): 7 s each on 16 vCPUs (AMD EPYC, Intel Xeon).", "r²SCAN+rVV10 relaxation of a slab in our DFT code, 3 runs (60 to 126 atoms): 48 to 507 s each on 16 vCPUs (Intel Xeon).", "r²SCAN+rVV10 single point of a slab in our DFT code, 3 runs (60 to 126 atoms): 43 to 118 s each on 16 vCPUs (Intel Xeon)."]}